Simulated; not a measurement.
{"series": "Reactions with SiHCl in the gas: insertion, at a precursor's I", "what_changes": "the precursor, which may be a fragment of one or the product of its earlier exchanges, and may never have been made", "about": "These values are gathered from the members' own records, and the series may have further members that aren't given here. A pair of members is compared in the methods that have both. The methods disagree on it if two put it in opposite orders, each by more than any stated margin, and it's otherwise too close to tell if one is within that margin. Signs are counted likewise. A percentage is null where the mean size is within the margin. Agreement between methods doesn't show that they're right.", "quantities": [{"quantity": "the reaction's enthalpy at 298 K, in kJ/mol", "methods_and_checks": ["Single points in def2-TZVPD in PySCF, on ωB97X-D3(BJ) structures (or in a few cases ωB97X-V's) that the learned potential OrbMol-v2 proposed, with harmonic thermal terms. Each is one reaction of free molecules in the gas, which was listed by rule, and the pair may react faster in another way. Against measurements on small molecules, ωB97M-V missed three of our five marks. Its reaction enthalpies are off by 7 kJ/mol on average (8%) in 27 cases with no transition metal, which passed, and by 20 (24%) in 14 with one, which missed. Its 16 rates of abstraction are off threefold on average, which passed. Its 12 other rates are off twentyfold, and their changes between like cases by 106%, which missed. The worst are its only two of transition metals: Ti(NMe2)4 with NH3 is ten million times too slow, for no known reason, and Fe(CO)4 with H2, which changes spin, 20,000 times too fast. Its 20 activation energies are off by 7 kJ/mol (42%), which missed. In that order CCSD(T), which lacks that Ti case, is off by 6%, 16%, elevenfold, eightfold and 21%. Four more cases have no calculated rate. Nearly all the rates are of silanes and germanes, and none is of Mo, W, Ru, Rh or Ir, nor of an exchange between centres, a silylation, an addition to an oxo or a transfer of O."], "members": [{"member": "HfI4 + SiHCl → Hf(SiHClI)I3", "note": "Its own record has doubts.", "ωB97M-V": -98.9, "PW6B95-D3(BJ)": -115.7, "PBE0-D3(BJ)": -125.2, "r²SCAN-D4": -116.7}, {"member": "SiH2I2 + SiHCl → SiH2ISiHClI", "note": "Its own record has doubts.", "ωB97M-V": -184.3, "PW6B95-D3(BJ)": -197.2, "PBE0-D3(BJ)": -212.9, "r²SCAN-D4": -212.7}, {"member": "TaI5 + SiHCl → Ta(SiHClI)I4", "note": "Its own record has doubts.", "ωB97M-V": -188.3, "PW6B95-D3(BJ)": -202.6, "PBE0-D3(BJ)": -208.0, "r²SCAN-D4": -193.3}, {"member": "TiI4 + SiHCl → Ti(SiHClI)I3", "note": "Its own record has doubts.", "ωB97M-V": -127.8, "PBE0-D3(BJ)": -139.0, "r²SCAN-D4": -124.1}], "agreement": {"margin": 4.0, "all methods": {"on_each_member's_sign": {"agree": 4, "disagree": 0}, "on_each_pair's_order": {"agree": 5, "disagree": 1}}, "PBE0-D3(BJ) against ωB97M-V": {"on_each_member's_sign": {"agree": 4, "disagree": 0}, "on_each_pair's_order": {"agree": 5, "disagree": 0, "too_close_to_tell": 1}, "mean_difference": -21.4, "mean_absolute_difference_as_percent_of_the_mean_size": 14.3, "mean_absolute_difference_in_changes_between_members_as_percent_of_their_mean_size": 18.1}, "r²SCAN-D4 against ωB97M-V": {"on_each_member's_sign": {"agree": 4, "disagree": 0}, "on_each_pair's_order": {"agree": 5, "disagree": 0, "too_close_to_tell": 1}, "mean_difference": -11.9, "mean_absolute_difference_as_percent_of_the_mean_size": 9.2, "mean_absolute_difference_in_changes_between_members_as_percent_of_their_mean_size": 33.6}, "PW6B95-D3(BJ) against ωB97M-V": {"on_each_member's_sign": {"agree": 3, "disagree": 0}, "on_each_pair's_order": {"agree": 2, "disagree": 0, "too_close_to_tell": 1}, "mean_difference": -14.7, "mean_absolute_difference_as_percent_of_the_mean_size": 9.3, "mean_absolute_difference_in_changes_between_members_as_percent_of_their_mean_size": 4.4}}}]}